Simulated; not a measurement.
{"reaction": "ScH2Cl + BH3 → ScH3 + BH2Cl", "what": "Exchange of ligands in the gas: Cl on Sc changes places with H on the B of BH3.", "about": "One reaction of two uncharged molecules in the gas. The first is a precursor for atomic layer or chemical vapour deposition, a fragment of one or the product of its earlier exchanges, and the other a co-reactant, etchant, by-product or radical that it may meet. Such reactions run where doses overlap, and are only analogues of those on a surface. The reaction was listed by rule, so the same pair may react faster in another way, and its molecules may never have been made. Each is taken as a monomer, though some, such as BH3 and many of Al's, dimerise. Formulas show which atoms are joined, and no multiple bonds.", "method": {"program": "PySCF 2.15.1, in Gaussian basis sets with density fitting. Elements beyond Kr have scalar-relativistic core potentials, and lighter ones no relativity.", "search": "The learned potential OrbMol-v2 searched each molecule's shapes, conformers and spins. It sought the path from random guesses with the bonds half made, and by drawing the free molecules together, and followed each saddle down on both sides. Isomers of one complex are taken to interconvert freely.", "structures": "The lowest few forms of each molecule and the lowest path's saddles were relaxed in ωB97X-D3(BJ), in def2-TZVP with def2-SVP on C and H. So were that path's intermediates, and the reactants' complex and the deepest one where the potential binds them by over 34 kJ/mol, in one whole spin. That functional also gave the harmonic vibrations (by finite differences), the dipoles, the Mayer bond orders and the Hirshfeld charges, whose free atoms are spherical, spin-restricted Hartree–Fock ones.", "energies": "Single points on those structures in def2-TZVPD, with no counterpoise correction. ωB97M-V is the main method, and each molecule has the spin that is lowest in it. Open shells are unrestricted, and so is a singlet saddle, pair's complex or molecule with a partly filled d shell, where ωB97X-D3(BJ) finds that lower. Those states were tested for stability only in that functional, from which the others start. The d⁰ molecules of Cr, Ru and Os were tested too, unless a doubt says otherwise, but are taken as open shells only where all four functionals prefer that by 8 kJ/mol or more, since exact exchange favours it. Other singlet molecules are restricted and untested. r²SCAN has no exact exchange, and usually puts barriers too low. Spin–orbit coupling is left out, but for the levels of free O, OH and halogen atoms, which are from separate first-order PBE0 runs in our DFT code.", "CCSD(T)": "On restricted Hartree–Fock orbitals with a frozen core, in def2-TZVPP, plus MP2's change on going to def2-QZVPP. It isn't extrapolated to a complete basis. Transition metals' outer s and p shells, and the d shells of Ga to Br and In to I, are correlated in these valence bases with no counterpoise correction, which overbinds their saddles and complexes (by up to 26 kJ/mol, or 39%, in a few tests in MP2).", "thermal_terms": "Ideal gases at 1 bar, of rigid rotors with unscaled harmonic vibrations, each in one conformer. The entropy of modes under about 100 cm⁻¹ is damped by Grimme's formula. All the methods share these terms.", "rates": "Transition-state theory from the free reactants over each saddle, with Eckart's tunnelling. That is in series with their meeting, as hard spheres 5 Å across, and with the products' parting, by detailed balance with such a meeting (or for a single product, with its falling apart at kT/h). They're forward rates, in the limit of high pressure, with any complex in a steady state. An error of 10 kJ/mol changes one eightfold at 300 °C. The shared entropies' error can be tenfold too, and isn't in the spread."}, "known_errors": ["Against measurements on small molecules, ωB97M-V missed three of our five marks. Its reaction enthalpies are off by 7 kJ/mol on average (8%) in 27 cases with no transition metal, which passed, and by 20 (24%) in 14 with one, which missed. Its 16 rates of abstraction are off threefold on average, which passed. Its 12 other rates are off twentyfold, and their changes between like cases by 106%, which missed. The worst are its only two of transition metals: Ti(NMe2)4 with NH3 is ten million times too slow, for no known reason, and Fe(CO)4 with H2, which changes spin, 20,000 times too fast. Its 20 activation energies are off by 7 kJ/mol (42%), which missed. In that order CCSD(T), which lacks that Ti case, is off by 6%, 16%, elevenfold, eightfold and 21%. Four more cases have no calculated rate. Nearly all the rates are of silanes and germanes, and none is of Mo, W, Ru, Rh or Ir, nor of an exchange between centres, a silylation, an addition to an oxo or a transfer of O.", "In 47 random cases with a rate, most of them small, a separate search from other random starts gave one over ten times higher in 1 (2%), by 300,000 times, and over ten times lower in 2.", "DFT refines only the potential's lowest saddle for a stage, unless that fails. "], "molecules": {"ScH2Cl": {"spin": "singlet", "reacting_bonds": ["Sc–Cl 2.29 Å, order 1.01"], "charges_e": ["Sc +0.72"], "dipole_D": 0.85, "symmetry_number": 2}, "BH3": {"spin": "singlet", "reacting_bonds": ["B–H 1.20 Å, order 0.98"], "charges_e": ["B +0.18"], "dipole_D": 0.0, "symmetry_number": 6}, "ScH3": {"spin": "singlet", "reacting_bonds": ["Sc–H 1.82 Å, order 0.96"], "charges_e": ["Sc +0.73"], "dipole_D": 0.05, "symmetry_number": 6}, "BH2Cl": {"spin": "singlet", "reacting_bonds": ["B–Cl 1.74 Å, order 1.32"], "charges_e": ["B +0.17"], "dipole_D": 0.64, "symmetry_number": 2}}, "reaction_enthalpy_at_298_K_kJ_mol": {"ωB97M-V": 129.0, "PW6B95-D3(BJ)": 131.8, "PBE0-D3(BJ)": 130.0, "r²SCAN-D4": 135.1, "CCSD(T)": 138.3, "range": "9.3 kJ/mol, 7% of their mean size", "signs": "agree"}, "of_which_zero_point_kJ_mol": -4.9, "reaction_entropy_at_298_K_J_mol_K": -0.9, "ωB97M-V_reaction_free_energy_at_1_bar_kJ_mol": {"100 °C": 129.3, "200 °C": 129.5, "300 °C": 129.6, "400 °C": 129.7}, "paths": [{"whole_spin": "singlet", "tries": 64, "path": "The lowest found. A lower one may exist.", "stages": [{"no_barrier": "On the potential the free reactants can fall together into the products' complex with no barrier. ωB97X-D3(BJ) single points at 22 places on that approach, from +0 to -134 kJ/mol over those molecules in their lowest spins, show none over 4 kJ/mol, though one between two of them wouldn't show, and that functional and basis tend to bind more than ωB97M-V does."}], "lowest_complexes_found": [{"what": "the reactants' complex", "enthalpy_over_the_free_reactants_at_298_K_kJ_mol": {"ωB97M-V": -241.1, "PW6B95-D3(BJ)": -257.0, "PBE0-D3(BJ)": -262.5, "r²SCAN-D4": -262.6, "range": "21.5 kJ/mol, 8% of their mean size", "signs": "agree"}, "entropy_at_298_K_J_mol_K": -141.5, "parting": ["Sc–Cl 2.28 Å, order 1.07", "B–H 1.26 Å, order 0.68"], "forming": ["Sc–H 2.06 Å, order 0.29", "B–Cl 4.13 Å, order 0.00"], "other_bonds_between_the_two": ["Sc–B 2.25 Å, order 0.54", "Sc–H 2.06 Å, order 0.29", "H–B 1.25 Å, order 0.76"], "charge_on_the_first_reactants_atoms_e": 0.19}]}], "rates": {"no_saddle": "The methods enter only by the reaction's free energy, so their agreement says nothing of the rate's error.", "°C": [100, 200, 300, 400], "log10_rate_constant_cm3_per_molecule_and_s": {"ωB97M-V": [-27.5, -23.6, -21.1, -19.3], "PW6B95-D3(BJ)": [-27.8, -23.9, -21.3, -19.5], "PBE0-D3(BJ)": [-27.6, -23.7, -21.2, -19.4], "r²SCAN-D4": [-28.3, -24.3, -21.6, -19.8], "CCSD(T)": [-28.8, -24.6, -21.9, -20.0], "range": [1.3, 1.0, 0.8, 0.7]}, "ωB97M-V_log10_chance_per_collision": [-18.3, -14.4, -12.0, -10.2], "ωB97M-V_limited_at_300_°C_by": "the products' parting, so this is only a ceiling, and the need to line up can make the real rate far lower"}, "doubts": ["Some of these results are doubtful; see the notes after them."], "notes_on_the_results": {"doubts": ["At 100 °C and 1 bar a complex's free energy in ωB97M-V is 188 kJ/mol under both the free reactants' and the products'. So once collisions have cooled it the pair can be held there, and the products may come far more slowly than this rate, which counts only free reactants."]}, "run_times": ["search over shapes, conformers and spins, with the learned potential OrbMol-v2, 4 runs (4 atoms): 12 to 17 s each on 4 vCPUs (AMD EPYC).", "ωB97X-D3(BJ) relaxations and vibrations, and single points in four functionals, in PySCF, 4 runs (4 atoms): 14 to 90 s each on 4 vCPUs (AMD EPYC).", "search for a reaction's path, with the learned potential OrbMol-v2 (8 atoms): 155 s on 16 vCPUs (AMD EPYC).", "ωB97X-D3(BJ) single points along a path, in PySCF (8 atoms): 87 s on 4 vCPUs (AMD EPYC).", "ωB97X-D3(BJ) relaxation of a complex, its vibrations, and single points in four functionals, in PySCF (8 atoms): 138 s on 4 vCPUs (AMD EPYC).", "CCSD(T) in a triple-zeta basis, and MP2 in that and a quadruple-zeta one, in PySCF, 4 runs (4 atoms): 5 to 147 s each on 4 vCPUs (AMD EPYC)."]}